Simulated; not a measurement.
{"series": "Local modes of Ta_Hf–H_i(-1) across hosts", "what_changes": "the host", "about": "These values are gathered from the members' own records, and the series may have further members that aren't given here. A pair of members is compared in the methods that have both. The methods disagree on it if two put it in opposite orders, each by more than any stated margin, and it's otherwise too close to tell if one is within that margin. Signs are counted likewise. A percentage is null where the mean size is within the margin. Agreement between methods doesn't show that they're right.", "quantities": [{"quantity": "the harmonic wavenumber of the highest local vibrational mode of the defect's light atoms and their neighbours, in cm⁻¹", "methods_and_checks": ["Plane-wave PAW DFT in VASP, by finite displacements, in cells of 64 to 224 sites. Each method relaxes the defect itself, on one fixed lattice. A mode counts as local only outside the host's phonon bands, so a defect with none may still vibrate faster than one whose mode lies in a gap between them. Another method's value is for the mode that is highest in r²SCAN, though it may not be that method's own highest. It's r²SCAN's value times their ratio, which may be from a smaller cell or fewer k-points. A small v is a vacancy. For modes of H, r²SCAN passed a check against 43 measured lines, mostly stretches, in Si, Ge, III–V and II–VI compounds and oxides. Taking the anharmonic fundamental where one is given, it was 3.3% off on average and 12% at worst, and its changes between defects in one host were 15% off, with the right sign in all 61 that were over 3%. Ten of those stretches have only a harmonic value, which was 5% too high on average. With the same anharmonic shifts, HSE06 was about 4% off (mostly too high), PBEsol 6% (mostly too low) and RPBE 3%."], "members": [{"member": "Hf₀.₅Zr₀.₅O₂ in hafnia's polar orthorhombic form, with Hf and Zr in alternate (001) planes", "note": "In r²SCAN it lies 112% above the host's phonon bands. The light atom with the largest share is H (99%), which is nearest to Ta at 1.82 Å and Zr at 2.03 Å.", "r²SCAN": 1659.0, "HSE06": 1664.0, "PBEsol": 1601.0, "RPBE": 1620.0}, {"member": "monoclinic HfO₂", "note": "In r²SCAN it lies 116% above the host's phonon bands. The light atom with the largest share is H (99%), which is nearest to Ta at 1.79 Å and O at 2.14 Å.", "r²SCAN": 1770.0, "HSE06": 1762.0, "PBEsol": 1659.0, "RPBE": 1713.0}, {"member": "polar orthorhombic HfO₂", "note": "In r²SCAN it lies 115% above the host's phonon bands. The light atom with the largest share is H (99%), which is nearest to Ta at 1.81 Å and Hf at 2.02 Å.", "r²SCAN": 1693.0, "HSE06": 1690.0, "PBEsol": 1634.0, "RPBE": 1648.0}], "agreement": {"margin": 10.0, "all methods": {"on_each_member's_sign": {"agree": 3, "disagree": 0}, "on_each_pair's_order": {"agree": 3, "disagree": 0}}, "HSE06 against r²SCAN": {"on_each_member's_sign": {"agree": 3, "disagree": 0}, "on_each_pair's_order": {"agree": 3, "disagree": 0}, "mean_difference": -2.0, "mean_absolute_difference_as_percent_of_the_mean_size": 0.3, "mean_absolute_difference_in_changes_between_members_as_percent_of_their_mean_size": 11.7}, "PBEsol against r²SCAN": {"on_each_member's_sign": {"agree": 3, "disagree": 0}, "on_each_pair's_order": {"agree": 3, "disagree": 0}, "mean_difference": -76.0, "mean_absolute_difference_as_percent_of_the_mean_size": 4.5, "mean_absolute_difference_in_changes_between_members_as_percent_of_their_mean_size": 47.7}, "RPBE against r²SCAN": {"on_each_member's_sign": {"agree": 3, "disagree": 0}, "on_each_pair's_order": {"agree": 3, "disagree": 0}, "mean_difference": -47.0, "mean_absolute_difference_as_percent_of_the_mean_size": 2.8, "mean_absolute_difference_in_changes_between_members_as_percent_of_their_mean_size": 16.2}}}]}